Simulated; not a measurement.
{"material": "Fd-3m LiGa(110) on I4₁/amd HfSiO₄(100)", "family": "metals on semiconductors and insulators", "design": {"substrate": "HfSiO4", "film": "LiGa", "fit": 1}, "method": "One abrupt interface between two stoichiometric slabs in vacuum, at 0 K, with the film strained to the substrate. Indices are on the axes of each space group's standard setting. Each crystal was relaxed beforehand in r²SCAN+rVV10 in VASP. The learned potential PET-MAD ranked its faces and endings, and with D3 chose the arrangement, and but for magnetic metals and some other magnets set the film's thinning and inner displacements and each slab's far face, which DFT holds as they are. r²SCAN+rVV10 in our DFT code (PAW, 480 eV, dipole correction) relaxed up to 6 Å on each side of the interface, and the same atoms of each slab alone, for up to three pairs of endings. The values are those of the pair with the highest work of separation less the cost of its two cuts, which is the potential's less what the bare slabs gain in DFT. Band edges are those of the unstrained bulk crystals in HSE06, plus any spin–orbit shift from r²SCAN in VASP, lined up by the atoms' potentials in each slab's middle, and followed to the interface along any field there.", "check_against_measurements": {"summary": "The barriers were compared with published measurements on 249 pairs, whatever face was measured and with a pair's two barriers related by its measured gap, and were 0.45 eV off for electrons and 0.53 for holes (root mean square), with the largest misses on wide gaps. Their differences between two substrates under one metal beat predicting none, though for electrons only narrowly without the gaps of over 5 eV, but those between two metals on one substrate didn't: they were 0.44 eV off against 0.38, though 70% of those measured at 0.2 eV or more had the right sign. The works were compared with those of 62 pairs, mostly from liquid drops on ceramics or glass and then raised by 28% (the median by which the solid metals' calculated surface energies exceed their liquids' measured surface tensions), and were 0.76 J/m² too high on average, most of all on nitrides, SiC and diamond, and their differences were worse than predicting none (1.04 against 0.54 J/m²). The dipole is unchecked. Where two metals' barriers were calculated to differ by 0.65 eV or more, the measured difference was typically a third of that, so a ranking of metals is the calculation's, and may not hold in real contacts. The 25 electron barriers that were calculated at 0.6 eV or less, with 1.5 eV or more for holes, were 0.5 eV too low on average. About a fifth of the library was added after this comparison: most of its magnets, ordered alloys and semimetals, every crystal of over 24 atoms, and those with Pr, Nd or a noble gas. Eleven electron barriers with those metals, seven of them Cr's, were then 0.77 eV off, or 0.43 without Cr on BN, which was 2.2 eV too low. Three more were stopped unfinished.", "properties": {"electron barrier": {"bar": "missed, with an error in a change of substrate of 0.63 eV, against a bar of 0.40 and 1.31 for predicting no change", "least_change_taken_as_resolved": "0.65 eV"}, "hole barrier": {"bar": "missed, with an error in a change of substrate of 0.80 eV, against a bar of 0.40 and 1.71 for predicting no change", "least_change_taken_as_resolved": "0.8 eV"}}, "failed": {"a barrier's change between two metals on one substrate": "an error of 0.44 eV, against a bar of 0.40 and 0.38 for predicting no change", "work of separation": "an error in a change of 1.04 J/m², against a bar of 0.45 and 0.54 for predicting no change"}}, "known_limit": "Against measurements of liquid metals on crystals with a gap, this method's works of separation did worse than predicting no change. They are those of ideal, clean faces, and can be many times the measured ones, above all on diamond, SiC and nitrides.", "warnings": ["Nothing tests how far the two crystals would react in time, or whether this interface could be grown. Other faces, endings or oxygen contents can give very different values."], "substrate": {"formula": "HfSiO4", "space_group": "I4_1/amd", "lattice_lengths_A": [6.557, 6.557, 5.963], "face": "(100)", "cells_in_the_ending": 1, "outer_planes_before_relaxing": "O₂, Hf₂Si₂O₄ at 1.2 Å, O₂ at 2.4 Å", "on_the_relaxed_bare_face": "each element's outermost atom lies at a depth of 0.0 Å for O, 1.1 Å for Si and 1.2 Å for Hf", "hse06_gap_eV": 7.29, "r2scan_rvv10_gap_without_spin_orbit_coupling_eV": 6.06, "spin_orbit_coupling_included": true, "bare_ionisation_energy_eV": 9.16, "bare_electron_affinity_eV": 1.87}, "film": {"formula": "LiGa", "space_group": "Fd-3m", "lattice_lengths_A": [6.139, 6.139, 6.139], "face": "(110)", "cells_in_the_ending": 1, "outer_planes_before_relaxing": "Li₂Ga₂, Li₂Ga₂ at 2.2 Å", "on_the_relaxed_bare_face": "each element's outermost atom lies at a depth of 0.0 Å for Li and 0.4 Å for Ga", "note": "The lattice lengths are the unstrained crystal's, and the bare levels the strained film's.", "bare_work_function_eV": 4.11}, "fit": "3 cells of LiGa(110) on 2 of HfSiO₄(100), with [001] along [001], in 78.2 Å² and 216 atoms; the film is strained by +0.7% and −2.9% in the plane and +1.2% along its normal", "values": {"electron_barrier_eV": 2.13, "hole_barrier_eV": 5.16, "work_of_separation_J_per_m2": 1.05, "shortest_distance_across_A": 1.85, "interface_dipole_eV": 0.12}, "standard_errors": {}, "definitions": {"electron_barrier_eV": "The substrate's conduction edge less the Fermi level.", "hole_barrier_eV": "The Fermi level less the substrate's valence edge.", "work_of_separation_J_per_m2": "The energy to part the interface into two relaxed slabs, with the film still strained.", "shortest_distance_across_A": "The shortest distance between an atom of the substrate and one of the film.", "interface_dipole_eV": "How far joining raises the film's levels against the substrate's, from where a common vacuum level puts them."}, "search": ["the learned potential PET-MAD, with D3's dispersion, relaxed 32 placings, and has a work of separation of 1.25 J/m² for this one", "HfSiO₄ ends, before relaxing and in one cell of its face, in O₂, Hf₂Si₂O₄ at 1.2 Å, O₂ at 2.4 Å", "LiGa ends, before relaxing and in one cell of its face, in Li₂Ga₂, Li₂Ga₂ at 2.2 Å"], "other_endings": [], "bonding": "shortest distance across 1.85 Å (Li–O, the film's atom first); contacts within 1.17 times their covalent radii and 0.7 Å of both atoms' shortest: Li–O 11.5 per nm² at 1.85–2.22 Å, Li–Si 2.6 per nm² at 2.67–2.78 Å, Ga–Hf 3.8 per nm² at 2.98–3.41 Å", "structure": {"cell_A": [[5.963, 0.0, 0.0], [0.0, 13.114, 0.0], [0.0, 0.0, 46.08]], "symbols": "O O Hf Hf Si Si O O O O O O O O Hf Hf Si Si O O O O O O O O Hf Hf Si Si O O O O O O O O Hf Hf Si Si O O O O O O O O Hf Hf Si Si O O O O O O O O Hf Hf Si Si O O O O O O O O Hf Hf Si Si O O O O O O O O Hf Hf Si Si O O O O O O O O Hf Hf Si Si O O O O O O O O Hf Hf Si Si O O O O O O O O Hf Hf Si Si O O O O O O O O Hf Hf Si Si O O O O O O Li Li Ga Ga Li Li Ga Ga Li Li Ga Ga Li Li Ga Ga Li Li Ga Ga Li Li Ga Ga Li Li Ga Ga Li Li Ga Ga Li Li Ga Ga Li Li Ga Ga Li Li Ga Ga Li Li Ga Ga Li Li Ga Ga Li Li Ga Ga Li Li Ga Ga Li Li Ga Ga Li Li Ga Ga Li Li Ga Ga", "substrate_atoms": 144, "positions_from_the_learned_potential_A": [[4.72, 3.28, 7.09], [5.71, 0.0, 7.09], [1.42, 13.11, 8.32], [3.05, 3.28, 8.32], [5.93, 3.28, 8.14], [4.51, 13.11, 8.14], [1.11, 2.09, 8.14], [3.36, 1.18, 8.14], [1.11, 4.46, 8.14], [3.36, 5.37, 8.14], [5.49, 13.11, 9.49], [4.95, 3.28, 9.49], [1.88, 6.56, 10.34], [2.59, 3.28, 10.34], [4.49, 3.28, 11.54], [5.94, 6.56, 11.54], [2.97, 6.56, 11.55], [1.5, 3.28, 11.55], [4.04, 5.34, 11.55], [0.43, 4.49, 11.56], [4.04, 1.21, 11.55], [0.43, 2.06, 11.56], [2.57, 3.28, 12.77], [1.9, 6.56, 12.77], [4.89, 3.28, 13.62], [5.55, 6.56, 13.62], [1.49, 6.56, 14.83], [2.98, 3.28, 14.83], [0.0, 3.28, 14.83], [4.47, 6.56, 14.83], [1.08, 2.07, 14.83], [3.4, 1.21, 14.83], [1.08, 4.49, 14.83], [3.4, 5.34, 14.83], [5.55, 0.0, 16.04], [4.89, 3.28, 16.04], [1.9, 6.56, 16.9], [2.57, 3.28, 16.9], [4.47, 3.28, 18.11], [0.0, 6.56, 18.11], [2.98, 6.56, 18.11], [1.49, 3.28, 18.11], [4.06, 5.34, 18.11], [0.41, 4.49, 18.11], [4.06, 1.21, 18.11], [0.41, 2.07, 18.11], [2.57, 3.28, 19.32], [1.9, 6.56, 19.32], [4.89, 3.28, 20.18], [5.55, 6.56, 20.18], [1.49, 6.56, 21.34], [2.98, 3.28, 21.35], [0.01, 3.28, 21.37], [4.47, 6.56, 21.38], [1.07, 2.06, 21.39], [3.41, 1.21, 21.4], [1.07, 4.5, 21.4], [3.41, 5.34, 21.41], [5.53, 13.1, 22.63], [4.91, 3.27, 22.6], [1.89, 6.59, 23.43], [2.58, 3.26, 23.46], [4.5, 3.29, 24.59], [0.02, 0.0, 24.65], [2.97, 0.04, 24.66], [1.55, 3.27, 24.71], [4.1, 5.35, 24.52], [0.45, 4.49, 24.7], [4.08, 1.23, 24.62], [0.44, 2.08, 24.73], [2.65, 3.36, 25.91], [1.9, 13.1, 25.88], [4.72, 9.83, 7.09], [5.71, 6.56, 7.09], [1.42, 6.56, 8.32], [3.05, 9.83, 8.32], [5.93, 9.83, 8.14], [4.51, 6.55, 8.14], [1.11, 8.65, 8.14], [3.36, 7.74, 8.14], [1.11, 11.02, 8.14], [3.36, 11.93, 8.14], [5.49, 6.56, 9.49], [4.95, 9.84, 9.49], [1.88, 13.11, 10.34], [2.59, 9.84, 10.34], [4.49, 9.84, 11.54], [5.94, 13.11, 11.54], [2.97, 13.11, 11.55], [1.5, 9.83, 11.55], [4.04, 11.9, 11.55], [0.43, 11.05, 11.56], [4.04, 7.77, 11.55], [0.43, 8.62, 11.56], [2.57, 9.84, 12.77], [1.9, 13.11, 12.77], [4.89, 9.84, 13.62], [5.55, 13.11, 13.62], [1.49, 13.11, 14.83], [2.98, 9.84, 14.83], [0.0, 9.84, 14.83], [4.47, 13.11, 14.83], [1.08, 8.62, 14.83], [3.4, 7.77, 14.83], [1.08, 11.05, 14.83], [3.4, 11.9, 14.83], [5.55, 6.56, 16.04], [4.89, 9.84, 16.04], [1.9, 13.11, 16.9], [2.57, 9.84, 16.9], [4.47, 9.84, 18.11], [0.0, 13.11, 18.11], [2.98, 13.11, 18.11], [1.49, 9.84, 18.11], [4.06, 11.9, 18.11], [0.41, 11.05, 18.11], [4.06, 7.77, 18.11], [0.41, 8.62, 18.11], [2.57, 9.84, 19.32], [1.9, 13.11, 19.32], [4.89, 9.84, 20.18], [5.55, 13.11, 20.18], [1.5, 13.11, 21.35], [2.97, 9.84, 21.35], [5.95, 9.84, 21.38], [4.48, 13.11, 21.38], [1.07, 8.63, 21.4], [3.4, 7.77, 21.39], [1.06, 11.05, 21.42], [3.4, 11.9, 21.41], [5.54, 6.6, 22.61], [4.88, 9.82, 22.62], [1.9, 0.0, 23.45], [2.57, 9.82, 23.49], [4.43, 9.82, 24.64], [0.03, 6.56, 24.63], [2.98, 6.52, 24.62], [1.46, 9.85, 24.69], [4.04, 11.92, 24.82], [0.36, 11.04, 24.65], [4.05, 7.74, 24.83], [0.39, 8.62, 24.68], [2.49, 9.91, 25.94], [1.96, 6.51, 25.88], [0.4, 9.6, 38.99], [4.71, 11.79, 38.99], [1.88, 11.78, 38.72], [3.24, 9.6, 38.73], [3.33, 11.79, 36.54], [1.79, 9.6, 36.54], [4.81, 9.6, 36.56], [0.31, 11.79, 36.56], [0.32, 9.6, 34.35], [4.8, 11.79, 34.35], [1.81, 11.79, 34.33], [3.31, 9.6, 34.33], [3.28, 11.79, 32.17], [1.82, 9.6, 32.1], [4.78, 9.61, 32.13], [0.34, 11.79, 32.1], [0.32, 9.61, 29.96], [4.63, 11.79, 30.03], [1.9, 11.8, 29.89], [3.32, 9.6, 29.87], [3.23, 11.61, 26.76], [1.76, 9.64, 27.65], [4.95, 9.64, 27.73], [0.13, 11.82, 28.04], [0.4, 0.86, 38.99], [4.71, 3.04, 38.99], [1.88, 3.04, 38.72], [3.24, 0.86, 38.73], [3.33, 3.05, 36.54], [1.79, 0.86, 36.54], [4.81, 0.86, 36.56], [0.31, 3.04, 36.56], [0.32, 0.86, 34.35], [4.8, 3.05, 34.35], [1.81, 3.04, 34.33], [3.31, 0.86, 34.33], [3.29, 3.05, 32.2], [1.82, 0.87, 32.12], [4.79, 0.87, 32.13], [0.35, 3.06, 32.15], [0.35, 0.85, 29.96], [4.7, 3.06, 30.14], [1.86, 3.05, 29.96], [3.28, 0.87, 29.89], [3.37, 3.04, 27.61], [1.75, 0.84, 27.5], [4.84, 0.83, 27.8], [0.13, 3.04, 28.03], [0.4, 5.23, 38.99], [4.71, 7.42, 38.99], [1.88, 7.41, 38.72], [3.24, 5.23, 38.73], [3.33, 7.42, 36.54], [1.79, 5.23, 36.54], [4.81, 5.23, 36.56], [0.31, 7.42, 36.56], [0.32, 5.23, 34.35], [4.8, 7.42, 34.35], [1.81, 7.42, 34.33], [3.31, 5.23, 34.33], [3.29, 7.43, 32.17], [1.84, 5.24, 32.07], [4.79, 5.23, 32.09], [0.34, 7.42, 32.11], [0.4, 5.25, 29.85], [4.65, 7.4, 30.03], [1.89, 7.42, 29.9], [3.28, 5.23, 29.79], [3.45, 7.6, 26.91], [1.87, 5.04, 27.03], [4.9, 5.25, 27.69], [0.16, 7.41, 28.0]], "relaxed_positions_A": [[4.72, 3.28, 7.09], [5.71, 0.0, 7.09], [1.42, 13.11, 8.32], [3.05, 3.28, 8.32], [5.93, 3.28, 8.14], [4.51, 13.11, 8.14], [1.11, 2.09, 8.14], [3.36, 1.18, 8.14], [1.11, 4.46, 8.14], [3.36, 5.37, 8.14], [5.49, 13.11, 9.49], [4.95, 3.28, 9.49], [1.88, 6.56, 10.34], [2.59, 3.28, 10.34], [4.49, 3.28, 11.54], [5.94, 6.56, 11.54], [2.97, 6.56, 11.55], [1.5, 3.28, 11.55], [4.04, 5.34, 11.55], [0.43, 4.49, 11.56], [4.04, 1.21, 11.55], [0.43, 2.06, 11.56], [2.57, 3.28, 12.77], [1.9, 6.56, 12.77], [4.89, 3.28, 13.62], [5.55, 6.56, 13.62], [1.49, 6.56, 14.83], [2.98, 3.28, 14.83], [0.0, 3.28, 14.83], [4.47, 6.56, 14.83], [1.08, 2.07, 14.83], [3.4, 1.21, 14.83], [1.08, 4.49, 14.83], [3.4, 5.34, 14.83], [5.55, 0.0, 16.04], [4.89, 3.28, 16.04], [1.9, 6.56, 16.9], [2.57, 3.28, 16.9], [4.47, 3.28, 18.11], [0.0, 6.56, 18.11], [2.98, 6.56, 18.11], [1.49, 3.28, 18.11], [4.06, 5.34, 18.11], [0.41, 4.49, 18.11], [4.06, 1.21, 18.11], [0.41, 2.07, 18.11], [2.57, 3.28, 19.32], [1.9, 6.56, 19.32], [4.89, 3.28, 20.18], [5.55, 6.56, 20.18], [1.49, 6.57, 21.38], [2.98, 3.28, 21.39], [0.0, 3.28, 21.38], [4.48, 6.56, 21.39], [1.07, 2.07, 21.38], [3.4, 1.22, 21.38], [1.07, 4.5, 21.38], [3.41, 5.35, 21.39], [5.54, 13.11, 22.62], [4.89, 3.28, 22.6], [1.9, 6.6, 23.44], [2.57, 3.27, 23.44], [4.5, 3.31, 24.63], [-0.01, 0.01, 24.69], [2.96, 0.06, 24.66], [1.54, 3.28, 24.7], [4.1, 5.35, 24.47], [0.46, 4.5, 24.69], [4.06, 1.25, 24.55], [0.43, 2.09, 24.69], [2.67, 3.35, 25.87], [1.87, 13.14, 25.86], [4.72, 9.83, 7.09], [5.71, 6.56, 7.09], [1.42, 6.56, 8.32], [3.05, 9.83, 8.32], [5.93, 9.83, 8.14], [4.51, 6.55, 8.14], [1.11, 8.65, 8.14], [3.36, 7.74, 8.14], [1.11, 11.02, 8.14], [3.36, 11.93, 8.14], [5.49, 6.56, 9.49], [4.95, 9.84, 9.49], [1.88, 13.11, 10.34], [2.59, 9.84, 10.34], [4.49, 9.84, 11.54], [5.94, 13.11, 11.54], [2.97, 13.11, 11.55], [1.5, 9.83, 11.55], [4.04, 11.9, 11.55], [0.43, 11.05, 11.56], [4.04, 7.77, 11.55], [0.43, 8.62, 11.56], [2.57, 9.84, 12.77], [1.9, 13.11, 12.77], [4.89, 9.84, 13.62], [5.55, 13.11, 13.62], [1.49, 13.11, 14.83], [2.98, 9.84, 14.83], [0.0, 9.84, 14.83], [4.47, 13.11, 14.83], [1.08, 8.62, 14.83], [3.4, 7.77, 14.83], [1.08, 11.05, 14.83], [3.4, 11.9, 14.83], [5.55, 6.56, 16.04], [4.89, 9.84, 16.04], [1.9, 13.11, 16.9], [2.57, 9.84, 16.9], [4.47, 9.84, 18.11], [0.0, 13.11, 18.11], [2.98, 13.11, 18.11], [1.49, 9.84, 18.11], [4.06, 11.9, 18.11], [0.41, 11.05, 18.11], [4.06, 7.77, 18.11], [0.41, 8.62, 18.11], [2.57, 9.84, 19.32], [1.9, 13.11, 19.32], [4.89, 9.84, 20.18], [5.55, 13.11, 20.18], [1.49, 13.11, 21.38], [2.98, 9.84, 21.4], [5.95, 9.84, 21.4], [4.47, 13.12, 21.39], [1.07, 8.63, 21.39], [3.4, 7.77, 21.39], [1.06, 11.05, 21.4], [3.4, 11.9, 21.39], [5.56, 6.59, 22.6], [4.87, 9.82, 22.61], [1.9, -0.0, 23.43], [2.54, 9.84, 23.48], [4.41, 9.83, 24.72], [0.03, 6.57, 24.67], [2.99, 6.52, 24.63], [1.45, 9.87, 24.68], [4.02, 11.94, 24.81], [0.34, 11.06, 24.64], [4.06, 7.75, 24.76], [0.4, 8.63, 24.68], [2.48, 9.95, 25.91], [1.97, 6.47, 25.88], [0.47, 9.57, 39.05], [4.77, 11.76, 39.05], [1.94, 11.76, 38.78], [3.3, 9.57, 38.79], [3.4, 11.76, 36.6], [1.85, 9.58, 36.6], [4.87, 9.58, 36.62], [0.37, 11.76, 36.62], [0.38, 9.58, 34.4], [4.86, 11.76, 34.4], [1.87, 11.76, 34.39], [3.37, 9.58, 34.39], [3.33, 11.76, 32.2], [1.86, 9.57, 32.15], [4.84, 9.57, 32.17], [0.37, 11.76, 32.12], [0.33, 9.58, 29.93], [4.65, 11.78, 30.06], [1.94, 11.75, 29.9], [3.37, 9.56, 29.89], [3.15, 11.65, 26.84], [1.8, 9.59, 27.65], [4.96, 9.57, 27.64], [0.17, 11.73, 28.07], [0.47, 0.83, 39.05], [4.77, 3.02, 39.05], [1.94, 3.02, 38.78], [3.3, 0.83, 38.79], [3.4, 3.02, 36.6], [1.85, 0.83, 36.6], [4.87, 0.83, 36.62], [0.37, 3.02, 36.62], [0.38, 0.83, 34.4], [4.86, 3.02, 34.4], [1.87, 3.02, 34.39], [3.37, 0.83, 34.39], [3.33, 3.02, 32.23], [1.86, 0.83, 32.16], [4.85, 0.83, 32.17], [0.39, 3.02, 32.18], [0.35, 0.8, 29.93], [4.75, 3.04, 30.15], [1.87, 3.0, 29.94], [3.32, 0.85, 29.89], [3.35, 2.96, 27.61], [1.75, 0.77, 27.55], [4.86, 0.75, 27.74], [0.16, 2.96, 27.99], [0.47, 5.2, 39.05], [4.77, 7.39, 39.05], [1.94, 7.39, 38.78], [3.3, 5.2, 38.79], [3.4, 7.39, 36.6], [1.85, 5.21, 36.6], [4.87, 5.2, 36.62], [0.37, 7.39, 36.62], [0.38, 5.2, 34.4], [4.86, 7.39, 34.4], [1.87, 7.39, 34.39], [3.37, 5.2, 34.39], [3.33, 7.39, 32.2], [1.88, 5.21, 32.11], [4.85, 5.2, 32.13], [0.38, 7.38, 32.14], [0.43, 5.21, 29.81], [4.7, 7.33, 30.06], [1.91, 7.39, 29.91], [3.3, 5.19, 29.79], [3.26, 7.34, 27.28], [1.89, 4.98, 27.05], [4.92, 5.18, 27.68], [0.19, 7.37, 27.98]], "largest_force_eV_per_A": 0.045}, "run_times": ["structure search with the learned potential PET-MAD and D3 (216 atoms): 750 s on 16 vCPUs (AMD EPYC).", "r²SCAN+rVV10 potentials and edges of a bulk crystal in our DFT code (12 atoms): 7 s on 16 vCPUs (AMD EPYC).", "HSE06 band edges of a bulk crystal in our DFT code (12 atoms): 29 s on 16 vCPUs (Intel Xeon).", "r²SCAN+rVV10 relaxation of a slab in our DFT code, 3 runs (72 to 216 atoms): 77 to 1,154 s each on 16 vCPUs (AMD EPYC).", "r²SCAN+rVV10 single point of a slab in our DFT code (216 atoms): 369 s on 60 vCPUs (AMD EPYC).", "r²SCAN+rVV10 single point of a slab in our DFT code, 2 runs (72 to 144 atoms): 66 to 243 s each on 16 vCPUs (AMD EPYC)."]}